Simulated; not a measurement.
{"formula": "Ca3In2P4", "space_group": "C2/c", "property": "band gap", "method": {"name": "HSE06, without phonons or spin–orbit coupling, but for the values that name the coupling", "program": "dft", "known_error": "In our tests on 150 semiconductors to which it gave 1 to 4 eV, HSE06 missed the measured gap by 0.3 eV on average, and was up to about 1 eV too narrow in ionic ones."}, "notes": ["HSE06's band edges were sought on its k-mesh, at points where the ground state's bands lie at or near their edges, and where its own levels pointed to a narrower gap. So a place that symmetry doesn't fix is usually taken from those bands, and is only rough.", "Coordinates of k are in the reciprocal axes of the conventional cell."], "caution": "The crystal's structure or ground state is in some doubt; see the notes after the results.", "values": {"band_gap_eV": 1.91, "gap_type": "indirect", "valence_top_at": "Γ", "conduction_bottom_at": "near k = (0.07, 0.5, 0.32)", "least_direct_gap_eV": 1.99, "least_direct_gap_at": "Γ", "band_gap_with_spin_orbit_eV": 1.91}, "structure": {"cell": {"a": 12.874, "b": 10.026, "c": 7.003, "beta": 90.99}, "sites": [["Ca", "4e", 0, 0.0962, 0.25], ["Ca", "8f", 0.1222, 0.3769, 0.0237], ["In", "8f", 0.1952, 0.1245, 0.5985], ["P", "8f", 0.1073, 0.3346, 0.4515], ["P", "8f", 0.1455, 0.0976, 0.9455]], "relaxed_in": "r²SCAN", "starting_structure": "a guess, made by putting other elements into another crystal's structure, and relaxing or resizing it with learned potentials"}, "ground_state": {"method": "r²SCAN", "program": "dft", "energy_above_hull_meV_per_atom": 44, "band_gap_eV": 1.53, "magnetic_order": "none"}, "notes_on_the_results": {"notes": ["Spin–orbit coupling doesn't change the gap in r²SCAN on this structure, and so is taken not to change HSE06's.", "The remaining notes are on the crystal's structure and ground state.", "The crystal lies 44 meV per atom above another structure of this formula, one built by analogy with a form of Ca₃In₂As₄, in space group Pnnm."]}, "run_times": {"this_property": ["HSE06 single point with band energies (18 atoms, 36 k-points, bands at 5 k-points): 26 s on 32 vCPUs (AMD EPYC).", "r²SCAN+SOC single point with band energies (18 atoms, 24 k-points, with a search for the band edges over many further k-points): 21 s on 16 vCPUs (AMD EPYC).", "Together these used 19 vCPU-minutes.", "Of these, the runs added for a study of the band edges with spin–orbit coupling (methods run: r²SCAN+SOC) used 5.6 vCPU-minutes.", "A calculation may also rest on runs that weren't added for it."]}}